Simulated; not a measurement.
{"series": "Pairs of a vacancy of Cd with a defect on a site of Cd in zinc-blende CdTe, at the charge -3", "what_changes": "the partner", "about": "These values are gathered from the members' own records, and the series may have further members that aren't given here. A pair of members is compared in the methods that have both. The methods disagree on it if two put it in opposite orders, each by more than any stated margin, and it's otherwise too close to tell if one is within that margin. Signs are counted likewise. A percentage is null where the mean size is within the margin. Agreement between methods doesn't show that they're right.", "quantities": [{"quantity": "the relaxation volume with the Fermi level tied to the valence band's edge, in Å³", "methods_and_checks": ["Plane-wave PAW DFT, from supercells' stresses, with each method on its own lattice. Against measurements, and as a share of their mean size, HSE06 missed the volumes of 12 dopants in Si, Ge, GaAs and diamond by 20% on average, the pressure shifts of 16 levels in Si, Ge, GaAs and InP by 19%, and the traceless dipoles of 6 defects in Si and diamond by 26%, with every clear sign right. Most of those levels' shifts are largely the band's own. No other host was checked, and so no oxide or nitride."], "members": [{"member": "Na on a site of Cd", "note": "In the search this pair lay above its separated parts at every Fermi level, so it isn't bound, and would last only while they can't move. This volume probably depends on the supercell.", "HSE06": -18.1, "DD-r²SCAN": -19.3, "r²SCAN": -21.0}, {"member": "a vacancy of Cd", "note": "In the search this pair lay above its separated parts at every Fermi level, so it isn't bound, and would last only while they can't move.", "HSE06": -46.7, "DD-r²SCAN": -49.2, "r²SCAN": -52.3}], "agreement": {"margin": 0.7, "all methods": {"on_each_member's_sign": {"agree": 2, "disagree": 0}, "on_each_pair's_order": {"agree": 1, "disagree": 0}}, "DD-r²SCAN against HSE06": {"on_each_member's_sign": {"agree": 2, "disagree": 0}, "on_each_pair's_order": {"agree": 1, "disagree": 0}, "mean_difference": -1.85, "mean_absolute_difference_as_percent_of_the_mean_size": 5.7, "mean_absolute_difference_in_changes_between_members_as_percent_of_their_mean_size": 4.5}, "r²SCAN against HSE06": {"on_each_member's_sign": {"agree": 2, "disagree": 0}, "on_each_pair's_order": {"agree": 1, "disagree": 0}, "mean_difference": -4.25, "mean_absolute_difference_as_percent_of_the_mean_size": 13.1, "mean_absolute_difference_in_changes_between_members_as_percent_of_their_mean_size": 9.4}}}]}